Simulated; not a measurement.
{"material": "amorphous Al₅₄Sr₂₉Si₁₇ oxide", "family": "silicate, aluminate and oxynitride glasses", "design": {"Al": 54, "Mg": 0, "Sr": 29, "La": 0, "Y": 0, "Sc": 0, "Ta": 0, "Ti": 0, "nitrogen": 0}, "nominal_atomic_percent": {"Al": 22.13, "Sr": 11.88, "Si": 6.97, "O": 59.02}, "method": "One small cell of this glass, which a learned potential quenched from the melt. r²SCAN in the DFT code relaxed the atoms without spin, in a cell whose volume the potential had set, and HSE06 was run on the result. A gap lies between a cell's highest filled and lowest empty levels at Γ, so tail and defect states count. The formation energy is from the elements' crystals and O₂ and N₂ molecules, with no correction. The quench is many orders of magnitude faster than any real melt's, and the glass has no hydrogen or pores, so a deposited film may be denser or lighter. This composition may crystallise or unmix when it is really melted.", "check_against_measurements": "None of these values has been checked against measurements.", "atoms_in_the_cell": {"Al": 18, "O": 49, "Si": 6, "Sr": 10}, "shows_crystalline_order": false, "formation_energy_ev_per_atom": -3.166, "r2scan_gap_ev": 4.112, "hse06_gap_ev": 5.126, "relaxation": {"converged": true, "steps": 7, "energy_change_ev": -0.074, "largest_force_left_ev_per_angstrom": 0.037}, "structure_from_the_learned_potential": {"cubic_cell_side_angstrom": 10.555, "positions_angstrom": {"Al": [[3.96, 0.598, 9.539], [2.772, 7.145, 6.035], [3.617, 3.292, 0.174], [10.551, 6.207, 1.608], [6.73, 6.703, 8.062], [6.743, 0.56, 8.069], [1.198, 4.547, 6.651], [8.938, 9.112, 8.884], [10.422, 2.763, 4.421], [10.129, 9.278, 0.815], [6.257, 5.602, 4.942], [1.76, 8.684, 9.854], [4.731, 7.676, 3.522], [2.093, 8.042, 2.445], [9.382, 5.554, 4.329], [9.97, 0.428, 6.698], [6.958, 0.072, 0.411], [4.623, 8.614, 8.294]], "O": [[3.472, 1.209, 7.927], [0.117, 5.253, 0.125], [6.217, 9.598, 1.631], [1.937, 2.978, 6.851], [9.559, 7.301, 4.557], [8.288, 9.596, 10.459], [5.919, 9.62, 7.563], [7.775, 2.811, 9.433], [9.657, 7.677, 1.335], [1.152, 8.858, 3.705], [3.4, 9.424, 9.457], [3.383, 7.079, 4.398], [5.092, 0.955, 3.292], [5.08, 3.58, 9.715], [3.829, 8.115, 2.079], [6.836, 4.988, 8.438], [5.131, 4.262, 4.89], [1.283, 2.72, 3.449], [1.627, 6.384, 2.179], [2.679, 5.416, 6.383], [3.98, 4.074, 1.687], [0.476, 5.054, 8.142], [2.516, 4.4, 9.822], [7.051, 4.714, 0.609], [9.948, 9.594, 5.635], [1.467, 9.07, 1.043], [7.597, 1.377, 1.441], [5.61, 9.096, 4.161], [7.878, 4.907, 4.912], [8.53, 10.551, 7.807], [5.454, 7.316, 9.157], [0.02, 4.48, 5.238], [6.31, 1.802, 6.954], [1.094, 7.593, 6.06], [3.294, 1.578, 0.248], [9.532, 5.215, 2.618], [7.652, 0.001, 3.635], [0.044, 9.127, 9.543], [0.844, 0.619, 7.671], [9.859, 0.086, 1.949], [3.668, 8.299, 6.923], [6.044, 6.513, 3.381], [2.432, 0.785, 5.492], [9.095, 2.313, 3.258], [9.783, 1.908, 5.821], [1.928, 6.927, 9.611], [8.175, 7.708, 8.207], [5.824, 0.525, 9.686], [6.3, 6.658, 6.351]], "Si": [[6.079, 10.265, 3.102], [2.094, 1.359, 6.965], [0.228, 8.355, 4.961], [6.685, 3.975, 9.743], [1.248, 5.411, 9.516], [8.64, 0.887, 2.642]], "Sr": [[7.361, 7.143, 1.277], [9.262, 3.381, 0.863], [8.181, 3.408, 6.918], [2.779, 4.669, 3.748], [7.653, 8.636, 5.744], [3.973, 6.257, 0.403], [4.646, 0.177, 5.805], [2.336, 0.755, 2.817], [4.42, 3.689, 7.197], [6.023, 3.322, 2.782]]}}, "structure_relaxed_by_dft": {"cubic_cell_side_angstrom": 10.555, "positions_angstrom": {"Al": [[3.948, 0.615, 9.529], [2.778, 7.148, 6.043], [3.627, 3.296, 0.181], [0.003, 6.201, 1.618], [6.722, 6.701, 8.045], [6.74, 0.567, 8.049], [1.204, 4.563, 6.652], [8.931, 9.101, 8.881], [10.419, 2.756, 4.429], [10.144, 9.271, 0.827], [6.255, 5.6, 4.928], [1.763, 8.691, 9.851], [4.729, 7.683, 3.531], [2.102, 8.032, 2.462], [9.386, 5.556, 4.333], [9.976, 0.426, 6.701], [6.944, 0.06, 0.409], [4.629, 8.611, 8.287]], "O": [[3.479, 1.22, 7.909], [0.116, 5.246, 0.136], [6.219, 9.586, 1.64], [1.921, 2.979, 6.827], [9.572, 7.306, 4.535], [8.275, 9.582, 10.457], [5.92, 9.624, 7.562], [7.776, 2.828, 9.436], [9.666, 7.677, 1.348], [1.166, 8.869, 3.711], [3.401, 9.432, 9.445], [3.38, 7.096, 4.402], [5.1, 0.955, 3.296], [5.088, 3.543, 9.706], [3.835, 8.103, 2.077], [6.814, 4.984, 8.426], [5.137, 4.262, 4.861], [1.271, 2.704, 3.454], [1.626, 6.38, 2.197], [2.694, 5.417, 6.38], [4.008, 4.079, 1.686], [0.487, 5.043, 8.154], [2.519, 4.424, 9.863], [7.02, 4.722, 0.599], [9.962, 9.596, 5.629], [1.47, 9.061, 1.045], [7.601, 1.369, 1.425], [5.613, 9.102, 4.173], [7.879, 4.909, 4.908], [8.535, 10.545, 7.804], [5.449, 7.307, 9.15], [0.022, 4.477, 5.229], [6.321, 1.816, 6.944], [1.096, 7.589, 6.063], [3.289, 1.584, 0.247], [9.51, 5.221, 2.614], [7.657, 0.01, 3.629], [0.038, 9.125, 9.553], [0.845, 0.635, 7.676], [9.871, 0.088, 1.955], [3.669, 8.307, 6.926], [6.055, 6.532, 3.379], [2.423, 0.782, 5.493], [9.091, 2.313, 3.25], [9.767, 1.904, 5.826], [1.925, 6.933, 9.618], [8.166, 7.713, 8.176], [5.83, 0.54, 9.677], [6.288, 6.668, 6.333]], "Si": [[6.082, 10.259, 3.109], [2.091, 1.367, 6.959], [0.239, 8.354, 4.964], [6.675, 3.978, 9.736], [1.246, 5.413, 9.527], [8.642, 0.893, 2.629]], "Sr": [[7.388, 7.118, 1.32], [9.244, 3.387, 0.837], [8.192, 3.414, 6.952], [2.773, 4.667, 3.738], [7.662, 8.628, 5.739], [3.99, 6.27, 0.393], [4.628, 0.158, 5.808], [2.268, 0.709, 2.902], [4.417, 3.709, 7.181], [6.026, 3.293, 2.787]]}}, "run_times": ["a learned potential's quench at 7 K/ps in LAMMPS, 4 melts to a run, 4 runs (398 to 400 atoms): 3,907 to 4,513 s each on 4 vCPUs (AMD EPYC).", "a learned potential's quench of 6 small cells in LAMMPS (81 atoms): 261 s on 4 vCPUs (AMD EPYC).", "r²SCAN relaxation, 6 runs (80 to 83 atoms): 29 to 86 s each on 16 vCPUs (AMD EPYC).", "r²SCAN single point, 6 runs (80 to 83 atoms): 8 to 12 s each on 16 vCPUs (AMD EPYC).", "HSE06 single point, 6 runs (80 to 83 atoms): 12 to 45 s each on 16 vCPUs (AMD EPYC, Intel Xeon)."]}